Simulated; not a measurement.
{"material": "P-4m2 Si₃Ge(112) [diamond structure (110)] on P4₃2₁2 Cu₂S(100)", "family": "junctions of semiconductors and insulators", "design": {"substrate": "Cu2S", "film": "Si3Ge", "fit": 1}, "method": "One abrupt interface between two stoichiometric slabs in vacuum, at 0 K, with the film strained to the substrate. Indices are on the axes of each space group's standard setting. Each crystal was relaxed beforehand in r²SCAN+rVV10 in VASP. The learned potential PET-MAD ranked its faces and endings, and with D3 chose the arrangement, and but for magnetic metals and some other magnets set the film's thinning and inner displacements and each slab's far face, which DFT holds as they are. r²SCAN+rVV10 in our DFT code (PAW, 480 eV, dipole correction) relaxed up to 6 Å on each side of the interface, and the same atoms of each slab alone, for up to three pairs of endings. The values are those of the pair with the highest work of separation less the cost of its two cuts, which is the potential's less what the bare slabs gain in DFT. Band edges are those of the unstrained bulk crystals in HSE06, plus any spin–orbit shift from r²SCAN in VASP, lined up by the atoms' potentials in each slab's middle, and followed to the interface along any field there.", "check_against_measurements": {"summary": "The valence offsets were compared with published measurements on 103 pairs, whatever face was measured, and the conduction offsets on 40, many of them derived from measured gaps. They were 0.91 and 0.93 eV off (root mean square). Half of the valence offsets were within 0.38 eV, but 19 missed by over 1 eV, and the worst by 3.9 eV. Sorted afterwards, those with a face that is said to be made neutral by a partly filled plane, or with a warning of a field, did no better than predicting no change, and those with a gap of over 6 eV were about 1.2 eV off. The work and the dipole are unchecked. About a fifth of the library was added after this comparison: most of its magnets, ordered alloys and semimetals, every crystal of over 24 atoms, and those with Pr, Nd or a noble gas.", "properties": {"valence offset": {"bar": "missed, with a mean error in a change of 0.92 eV, against a bar of 0.35 and 1.76 for predicting no change", "least_change_taken_as_resolved": "0.95 eV"}, "conduction offset": {"bar": "missed, with a mean error in a change of 0.70 eV, against a bar of 0.35 and 1.42 for predicting no change", "least_change_taken_as_resolved": "0.95 eV"}}}, "warnings": ["Si₃Ge is a small ordered cell, which stands for a crystal whose mixed atoms are usually disordered. Its gap and band edges may differ from a random one's by a few tenths of an eV.", "Nothing tests whether the two crystals would react, or whether this interface could be grown. Other faces, endings or oxygen contents can give very different values."], "caution": "Some of these results are doubtful; see the notes after them.", "substrate": {"formula": "Cu2S", "space_group": "P4_32_12", "lattice_lengths_A": [3.968, 3.968, 11.116], "face": "(100)", "cells_in_the_ending": 1, "outer_planes_before_relaxing": "Cu, CuS at 0.7 Å, Cu at 2.0 Å, Cu₂S₂ at 2.6 Å", "hse06_gap_eV": 1.32, "r2scan_rvv10_gap_without_spin_orbit_coupling_eV": 0.51, "spin_orbit_coupling_included": true, "bare_ionisation_energy_eV": 5.87, "bare_electron_affinity_eV": 4.55}, "film": {"formula": "Si3Ge", "space_group": "P-4m2", "lattice_lengths_A": [3.868, 3.868, 5.496], "face": "(112)", "cells_in_the_ending": 1, "outer_planes_before_relaxing": "Si₃Ge, Si₃Ge at 2.0 Å", "note": "The lattice lengths are the unstrained crystal's, and the bare levels the strained film's.", "hse06_gap_eV": 0.82, "r2scan_rvv10_gap_without_spin_orbit_coupling_eV": 0.47, "spin_orbit_coupling_included": true, "bare_ionisation_energy_eV": 5.33, "bare_electron_affinity_eV": 4.5}, "fit": "2 cells of Si₃Ge(112) on 2 of Cu₂S(100), with [11-1] along [010], in 88.2 Å² and 248 atoms; the film is strained by +2.4% and +1.6% in the plane and −0.9% along its normal", "values": {"valence_offset_eV": 0.37, "conduction_offset_eV": -0.12, "work_of_separation_J_per_m2": 1.31, "shortest_distance_across_A": 2.2, "interface_dipole_eV": -0.17, "alignment": "between types I and II, as the two conduction edges are nearly level"}, "standard_errors": {}, "definitions": {"valence_offset_eV": "The film's valence edge less the substrate's.", "conduction_offset_eV": "The film's conduction edge less the substrate's.", "work_of_separation_J_per_m2": "The energy to part the interface into two relaxed slabs, with the film still strained.", "shortest_distance_across_A": "The shortest distance between an atom of the substrate and one of the film.", "interface_dipole_eV": "How far joining raises the film's levels against the substrate's, from where a common vacuum level puts them."}, "search": ["the learned potential PET-MAD, with D3's dispersion, relaxed 32 placings, and has a work of separation of 1.39 J/m² for this one", "Cu₂S ends, before relaxing and in one cell of its face, in Cu, CuS at 0.7 Å, Cu at 2.0 Å, Cu₂S₂ at 2.6 Å", "Si₃Ge ends, before relaxing and in one cell of its face, in Si₃Ge, Si₃Ge at 2.0 Å", "Si₃Ge's indices are on its ordered cell's axes, and its (112) is the (110) face of its parent diamond structure"], "other_endings": [], "bonding": "shortest distance across 2.20 Å (Si–S, the film's atom first); contacts within 1.17 times their covalent radii and 0.7 Å of both atoms' shortest: Si–S 1.1 per nm² at 2.20 Å, Si–Cu 10.2 per nm² at 2.23–2.55 Å, Ge–S 1.1 per nm² at 2.30 Å, Ge–Cu 2.3 per nm² at 2.42 Å", "structure": {"cell_A": [[7.937, 0.0, 0.0], [0.0, 11.116, 0.0], [0.0, 0.0, 61.44]], "symbols": "Cu Cu S Cu S Cu Cu S Cu Cu S Cu Cu S Cu Cu S Cu Cu S Cu Cu S Cu Cu S Cu Cu S Cu Cu S Cu Cu S Cu Cu S Cu Cu S Cu Cu S Cu Cu S Cu Cu S Cu Cu S Cu Cu S Cu Cu S Cu Cu S Cu Cu S Cu Cu S Cu S Cu Cu Cu Cu S Cu S Cu Cu S Cu Cu S Cu Cu S Cu Cu S Cu Cu S Cu Cu S Cu Cu S Cu Cu S Cu Cu S Cu Cu S Cu Cu S Cu Cu S Cu Cu S Cu Cu S Cu Cu S Cu Cu S Cu Cu S Cu Cu S Cu Cu S Cu Cu S Cu Cu S Cu S Cu Cu Si Ge Si Si Si Ge Si Si Si Ge Si Si Si Ge Si Si Si Ge Si Si Si Ge Si Si Si Ge Si Si Si Ge Si Si Si Ge Si Si Si Ge Si Si Si Ge Si Si Si Ge Si Si H H H H Si Ge Si Si Si Ge Si Si Si Ge Si Si Si Ge Si Si Si Ge Si Si Si Ge Si Si Si Ge Si Si Si Ge Si Si Si Ge Si Si Si Ge Si Si Si Ge Si Si Si Ge Si Si H H H H", "substrate_atoms": 144, "positions_from_the_learned_potential_A": [[1.09, 4.65, 7.49], [2.47, 6.88, 7.81], [3.11, 5.2, 6.67], [3.04, 4.66, 8.95], [1.76, 8.56, 8.95], [0.51, 6.67, 9.48], [3.61, 1.92, 9.61], [1.67, 2.6, 8.85], [7.72, 9.27, 9.78], [1.05, 4.15, 10.31], [7.84, 0.06, 10.99], [1.54, 1.72, 11.16], [2.3, 7.59, 10.97], [3.49, 5.53, 11.19], [1.88, 10.22, 11.73], [4.0, 3.75, 12.59], [1.97, 8.34, 13.05], [0.65, 6.48, 13.06], [3.32, 0.92, 13.07], [1.99, 2.78, 13.07], [0.01, 9.26, 13.72], [1.99, 4.64, 14.4], [0.01, 0.0, 15.04], [1.33, 1.86, 15.04], [2.64, 7.42, 15.05], [3.96, 5.56, 15.06], [1.98, 10.19, 15.7], [3.96, 3.7, 16.38], [1.97, 8.34, 17.02], [0.65, 6.48, 17.03], [3.32, 0.92, 17.04], [1.99, 2.78, 17.04], [0.01, 9.26, 17.68], [1.99, 4.64, 18.36], [0.01, 0.0, 19.01], [1.33, 1.86, 19.01], [2.64, 7.42, 19.02], [3.96, 5.56, 19.03], [1.98, 10.19, 19.67], [3.96, 3.7, 20.35], [1.97, 8.34, 20.99], [0.65, 6.48, 20.99], [3.32, 0.92, 21.01], [1.99, 2.78, 21.01], [0.01, 9.26, 21.65], [1.99, 4.64, 22.33], [0.01, 0.0, 22.97], [1.33, 1.86, 22.98], [2.64, 7.42, 22.99], [3.96, 5.56, 22.99], [1.98, 10.19, 23.64], [3.96, 3.7, 24.32], [1.97, 8.34, 24.96], [0.65, 6.48, 24.96], [3.32, 0.92, 24.97], [1.99, 2.78, 24.98], [7.91, 9.2, 25.71], [2.13, 4.63, 26.3], [0.12, 11.1, 26.94], [1.64, 1.69, 27.0], [2.56, 7.17, 26.76], [4.14, 5.49, 27.01], [2.1, 10.12, 27.51], [4.42, 3.65, 28.35], [2.27, 8.27, 28.81], [0.29, 7.35, 28.58], [3.28, 0.91, 28.84], [2.36, 2.94, 28.8], [7.33, 8.11, 30.98], [7.36, 10.75, 30.77], [1.02, 3.46, 30.51], [1.43, 9.58, 30.88], [5.06, 4.65, 7.49], [6.44, 6.88, 7.81], [7.08, 5.2, 6.67], [7.01, 4.66, 8.95], [5.72, 8.56, 8.95], [4.48, 6.67, 9.48], [7.58, 1.92, 9.61], [5.64, 2.6, 8.85], [3.75, 9.27, 9.78], [5.02, 4.15, 10.31], [3.87, 0.06, 10.99], [5.51, 1.72, 11.16], [6.27, 7.59, 10.97], [7.45, 5.53, 11.19], [5.85, 10.22, 11.73], [0.03, 3.75, 12.59], [5.94, 8.34, 13.05], [4.62, 6.48, 13.06], [7.28, 0.92, 13.07], [5.96, 2.78, 13.07], [3.97, 9.26, 13.72], [5.96, 4.64, 14.4], [3.98, 0.0, 15.04], [5.3, 1.86, 15.04], [6.6, 7.42, 15.05], [7.93, 5.56, 15.06], [5.95, 10.19, 15.7], [7.93, 3.7, 16.38], [5.94, 8.34, 17.02], [4.62, 6.48, 17.03], [7.28, 0.92, 17.04], [5.96, 2.78, 17.04], [3.97, 9.26, 17.68], [5.96, 4.64, 18.36], [3.98, 0.0, 19.01], [5.3, 1.86, 19.01], [6.6, 7.42, 19.02], [7.93, 5.56, 19.03], [5.95, 10.19, 19.67], [7.93, 3.7, 20.35], [5.94, 8.34, 20.99], [4.62, 6.48, 20.99], [7.28, 0.92, 21.01], [5.96, 2.78, 21.01], [3.97, 9.26, 21.65], [5.96, 4.64, 22.33], [3.98, 0.0, 22.97], [5.3, 1.86, 22.98], [6.6, 7.42, 22.99], [7.93, 5.56, 22.99], [5.95, 10.19, 23.64], [7.93, 3.7, 24.32], [5.94, 8.34, 24.96], [4.62, 6.48, 24.96], [7.28, 0.92, 24.97], [5.96, 2.78, 24.98], [3.95, 9.22, 25.7], [6.17, 4.58, 26.37], [4.14, 0.01, 26.93], [5.64, 1.76, 27.03], [6.4, 7.2, 26.83], [0.16, 5.63, 27.02], [6.03, 9.97, 27.52], [0.34, 3.67, 28.09], [6.18, 8.21, 28.92], [4.28, 7.17, 28.56], [7.14, 0.77, 28.87], [6.4, 2.88, 28.97], [3.36, 7.97, 30.82], [3.41, 10.88, 30.74], [6.51, 3.96, 30.97], [5.31, 9.58, 30.89], [3.23, 4.98, 53.52], [5.25, 3.69, 53.51], [1.25, 3.68, 53.49], [7.24, 5.04, 53.49], [1.24, 2.24, 51.64], [3.26, 6.45, 51.63], [7.22, 6.45, 51.61], [5.26, 2.26, 51.6], [7.19, 5.03, 49.72], [1.27, 3.68, 49.72], [5.23, 3.66, 49.7], [3.28, 5.04, 49.68], [5.2, 2.25, 47.8], [7.22, 6.46, 47.8], [3.24, 6.44, 47.78], [1.29, 2.27, 47.78], [3.22, 5.03, 45.88], [5.24, 3.68, 45.88], [1.26, 3.66, 45.86], [7.25, 5.05, 45.86], [1.25, 2.25, 43.96], [3.27, 6.46, 43.96], [7.22, 6.44, 43.94], [5.27, 2.27, 43.94], [7.21, 5.03, 42.04], [1.29, 3.68, 42.04], [5.25, 3.66, 42.02], [3.3, 5.05, 42.01], [5.24, 2.25, 40.12], [7.26, 6.46, 40.12], [3.27, 6.44, 40.1], [1.32, 2.27, 40.09], [3.26, 5.03, 38.2], [5.28, 3.68, 38.2], [1.3, 3.66, 38.18], [7.29, 5.05, 38.17], [1.28, 2.25, 36.3], [3.3, 6.45, 36.26], [7.27, 6.49, 36.27], [5.29, 2.25, 36.27], [7.24, 5.09, 34.38], [1.29, 3.69, 34.39], [5.32, 3.68, 34.4], [3.33, 4.99, 34.33], [5.33, 2.49, 32.39], [7.1, 6.01, 32.15], [3.24, 6.47, 32.54], [1.32, 2.37, 32.42], [3.23, 5.82, 54.75], [5.28, 2.82, 54.77], [1.22, 2.87, 54.74], [7.25, 5.87, 54.73], [3.23, 10.54, 53.52], [5.25, 9.25, 53.51], [1.25, 9.24, 53.49], [7.24, 10.6, 53.49], [1.24, 7.8, 51.64], [3.26, 0.89, 51.63], [7.22, 0.89, 51.61], [5.26, 7.82, 51.6], [7.19, 10.59, 49.72], [1.27, 9.24, 49.72], [5.23, 9.22, 49.7], [3.28, 10.6, 49.68], [5.2, 7.81, 47.8], [7.22, 0.9, 47.8], [3.24, 0.89, 47.78], [1.29, 7.83, 47.78], [3.22, 10.58, 45.88], [5.24, 9.24, 45.88], [1.26, 9.22, 45.86], [7.25, 10.61, 45.86], [1.25, 7.81, 43.96], [3.27, 0.9, 43.96], [7.22, 0.89, 43.94], [5.27, 7.83, 43.94], [7.21, 10.58, 42.04], [1.29, 9.24, 42.04], [5.25, 9.22, 42.02], [3.3, 10.61, 42.01], [5.24, 7.81, 40.12], [7.26, 0.9, 40.12], [3.27, 0.89, 40.1], [1.32, 7.83, 40.09], [3.26, 10.58, 38.2], [5.28, 9.24, 38.2], [1.3, 9.22, 38.18], [7.29, 10.61, 38.17], [1.3, 7.84, 36.27], [3.29, 0.87, 36.25], [7.25, 0.89, 36.28], [5.29, 7.84, 36.24], [7.22, 10.56, 34.41], [1.3, 9.21, 34.29], [5.27, 9.2, 34.3], [3.33, 10.61, 34.27], [5.24, 7.76, 32.39], [7.27, 1.02, 32.62], [3.36, 1.09, 32.48], [1.27, 7.72, 32.36], [3.23, 0.27, 54.75], [5.28, 8.38, 54.77], [1.22, 8.43, 54.74], [7.25, 0.31, 54.73]], "relaxed_positions_A": [[1.09, 4.65, 7.49], [2.47, 6.88, 7.81], [3.11, 5.2, 6.67], [3.04, 4.66, 8.95], [1.76, 8.56, 8.95], [0.51, 6.67, 9.48], [3.61, 1.92, 9.61], [1.67, 2.6, 8.85], [7.72, 9.27, 9.78], [1.05, 4.15, 10.31], [7.84, 0.06, 10.99], [1.54, 1.72, 11.16], [2.3, 7.59, 10.97], [3.49, 5.53, 11.19], [1.88, 10.22, 11.73], [4.0, 3.75, 12.59], [1.97, 8.34, 13.05], [0.65, 6.48, 13.06], [3.32, 0.92, 13.07], [1.99, 2.78, 13.07], [0.01, 9.26, 13.72], [1.99, 4.64, 14.4], [0.01, 0.0, 15.04], [1.33, 1.86, 15.04], [2.64, 7.42, 15.05], [3.96, 5.56, 15.06], [1.98, 10.19, 15.7], [3.96, 3.7, 16.38], [1.97, 8.34, 17.02], [0.65, 6.48, 17.03], [3.32, 0.92, 17.04], [1.99, 2.78, 17.04], [0.01, 9.26, 17.68], [1.99, 4.64, 18.36], [0.01, 0.0, 19.01], [1.33, 1.86, 19.01], [2.64, 7.42, 19.02], [3.96, 5.56, 19.03], [1.98, 10.19, 19.67], [3.96, 3.7, 20.35], [1.97, 8.34, 20.99], [0.65, 6.48, 20.99], [3.32, 0.92, 21.01], [1.99, 2.78, 21.01], [0.01, 9.26, 21.65], [1.99, 4.64, 22.33], [0.01, 0.0, 22.97], [1.33, 1.86, 22.98], [2.64, 7.42, 22.99], [3.96, 5.56, 22.99], [1.98, 10.19, 23.64], [3.96, 3.7, 24.32], [1.97, 8.34, 24.96], [0.65, 6.48, 24.96], [3.32, 0.92, 24.97], [1.99, 2.78, 24.98], [7.92, 9.13, 25.78], [2.15, 4.65, 26.29], [0.13, 11.08, 26.94], [1.67, 1.67, 26.98], [2.54, 7.18, 26.77], [4.14, 5.49, 27.01], [2.12, 10.09, 27.54], [4.45, 3.67, 28.33], [2.29, 8.23, 28.84], [0.32, 7.32, 28.56], [3.26, 0.88, 28.84], [2.39, 2.94, 28.8], [7.28, 8.08, 30.99], [7.3, 10.79, 30.76], [0.99, 3.39, 30.46], [1.34, 9.64, 30.93], [5.06, 4.65, 7.49], [6.44, 6.88, 7.81], [7.08, 5.2, 6.67], [7.01, 4.66, 8.95], [5.72, 8.56, 8.95], [4.48, 6.67, 9.48], [7.58, 1.92, 9.61], [5.64, 2.6, 8.85], [3.75, 9.27, 9.78], [5.02, 4.15, 10.31], [3.87, 0.06, 10.99], [5.51, 1.72, 11.16], [6.27, 7.59, 10.97], [7.45, 5.53, 11.19], [5.85, 10.22, 11.73], [0.03, 3.75, 12.59], [5.94, 8.34, 13.05], [4.62, 6.48, 13.06], [7.28, 0.92, 13.07], [5.96, 2.78, 13.07], [3.97, 9.26, 13.72], [5.96, 4.64, 14.4], [3.98, 0.0, 15.04], [5.3, 1.86, 15.04], [6.6, 7.42, 15.05], [7.93, 5.56, 15.06], [5.95, 10.19, 15.7], [7.93, 3.7, 16.38], [5.94, 8.34, 17.02], [4.62, 6.48, 17.03], [7.28, 0.92, 17.04], [5.96, 2.78, 17.04], [3.97, 9.26, 17.68], [5.96, 4.64, 18.36], [3.98, 0.0, 19.01], [5.3, 1.86, 19.01], [6.6, 7.42, 19.02], [7.93, 5.56, 19.03], [5.95, 10.19, 19.67], [7.93, 3.7, 20.35], [5.94, 8.34, 20.99], [4.62, 6.48, 20.99], [7.28, 0.92, 21.01], [5.96, 2.78, 21.01], [3.97, 9.26, 21.65], [5.96, 4.64, 22.33], [3.98, 0.0, 22.97], [5.3, 1.86, 22.98], [6.6, 7.42, 22.99], [7.93, 5.56, 22.99], [5.95, 10.19, 23.64], [7.93, 3.7, 24.32], [5.94, 8.34, 24.96], [4.62, 6.48, 24.96], [7.28, 0.92, 24.97], [5.96, 2.78, 24.98], [3.96, 9.16, 25.78], [6.16, 4.61, 26.33], [4.16, 0.01, 26.93], [5.67, 1.77, 27.03], [6.45, 7.2, 26.81], [0.16, 5.58, 27.01], [6.04, 10.0, 27.58], [0.35, 3.63, 28.08], [6.22, 8.2, 28.91], [4.29, 7.24, 28.52], [7.2, 0.83, 28.85], [6.41, 2.91, 29.01], [3.31, 8.08, 30.93], [3.35, 10.85, 30.76], [6.54, 3.94, 31.0], [5.29, 9.63, 30.92], [3.21, 4.99, 53.56], [5.24, 3.7, 53.55], [1.23, 3.69, 53.53], [7.23, 5.05, 53.53], [1.23, 2.25, 51.68], [3.24, 6.46, 51.67], [7.2, 6.46, 51.65], [5.24, 2.27, 51.64], [7.17, 5.04, 49.77], [1.25, 3.69, 49.76], [5.21, 3.67, 49.74], [3.26, 5.05, 49.73], [5.18, 2.26, 47.85], [7.2, 6.47, 47.84], [3.22, 6.45, 47.83], [1.27, 2.28, 47.82], [3.21, 5.04, 45.93], [5.23, 3.69, 45.92], [1.25, 3.67, 45.91], [7.23, 5.06, 45.9], [1.23, 2.26, 44.01], [3.25, 6.47, 44.0], [7.21, 6.45, 43.98], [5.26, 2.28, 43.98], [7.19, 5.04, 42.09], [1.28, 3.69, 42.08], [5.23, 3.67, 42.06], [3.28, 5.06, 42.06], [5.22, 2.26, 40.17], [7.24, 6.47, 40.16], [3.26, 6.45, 40.14], [1.31, 2.28, 40.14], [3.24, 5.04, 38.25], [5.26, 3.69, 38.24], [1.28, 3.67, 38.22], [7.27, 5.06, 38.22], [1.26, 2.25, 36.33], [3.27, 6.48, 36.29], [7.25, 6.49, 36.3], [5.27, 2.25, 36.32], [7.21, 5.09, 34.42], [1.25, 3.68, 34.42], [5.3, 3.66, 34.45], [3.3, 4.95, 34.4], [5.29, 2.5, 32.41], [7.07, 5.98, 32.18], [3.24, 6.61, 32.77], [1.3, 2.37, 32.43], [3.21, 5.83, 54.8], [5.26, 2.83, 54.82], [1.21, 2.88, 54.78], [7.23, 5.88, 54.77], [3.21, 10.55, 53.56], [5.24, 9.26, 53.55], [1.23, 9.25, 53.53], [7.23, 10.6, 53.53], [1.23, 7.81, 51.68], [3.24, 0.9, 51.67], [7.2, 0.9, 51.65], [5.24, 7.82, 51.64], [7.17, 10.59, 49.77], [1.25, 9.24, 49.76], [5.21, 9.23, 49.74], [3.26, 10.61, 49.73], [5.18, 7.81, 47.85], [7.2, 0.91, 47.84], [3.22, 0.89, 47.83], [1.27, 7.84, 47.82], [3.21, 10.59, 45.93], [5.23, 9.25, 45.92], [1.25, 9.23, 45.91], [7.23, 10.62, 45.9], [1.23, 7.81, 44.01], [3.25, 0.91, 44.0], [7.21, 0.89, 43.98], [5.26, 7.84, 43.98], [7.19, 10.59, 42.09], [1.28, 9.25, 42.08], [5.23, 9.23, 42.06], [3.28, 10.62, 42.06], [5.22, 7.81, 40.17], [7.24, 0.91, 40.16], [3.26, 0.89, 40.14], [1.31, 7.84, 40.14], [3.24, 10.59, 38.25], [5.26, 9.25, 38.24], [1.28, 9.23, 38.22], [7.27, 10.62, 38.22], [1.28, 7.85, 36.3], [3.27, 0.88, 36.29], [7.24, 0.88, 36.31], [5.28, 7.85, 36.27], [7.2, 10.59, 34.41], [1.28, 9.23, 34.3], [5.24, 9.22, 34.32], [3.3, 10.63, 34.3], [5.24, 7.77, 32.4], [7.24, 1.05, 32.6], [3.34, 1.1, 32.49], [1.23, 7.74, 32.35], [3.21, 0.27, 54.8], [5.26, 8.39, 54.82], [1.21, 8.43, 54.78], [7.23, 0.32, 54.77]], "largest_force_eV_per_A": 0.046}, "notes_on_the_results": {"known_limit": "An outer plane is only partly filled on Cu₂S(100) (which keeps CuS of a plane of Cu₂S₂). Such a face's bare levels may be far from a real surface's, and so may the line-up where the crystals hardly bond. The comparison with measurements didn't count these among its partly filled polar planes. The crystals have begun to react or mix, which the values include, where atoms have lost at least half of their shortest bonds to their own crystal and are bonded to the other: 1 Cu of Cu₂S (from S to Si). A slab of diamond, Si, Ge or a Si–Ge alloy has its far face, away from the interface, capped with hydrogen, which the counts of atoms include.", "warnings": ["The slab of Cu₂S carries a field, by which its levels are put 0.19 eV higher at the interface than in its middle. The values are less sure for that.", "Alone, the slab of Si₃Ge has states deep in its gap, as a face that isn't fully reconstructed does. Its bare levels, the dipole and the work may therefore be far from a real surface's.", "The joined cell has rearranged, moving an atom of Cu in Cu₂S by 2.4 Å, and another search could end elsewhere.", "Alone, the slab of Cu₂S has rearranged, moving an atom of Cu by 1.5 Å. Its bare levels are that slab's, and the work is measured against it."]}, "run_times": ["structure search with the learned potential PET-MAD and D3 (248 atoms): 979 s on 16 vCPUs (AMD EPYC).", "r²SCAN+rVV10 potentials and edges of a bulk crystal in our DFT code, 2 runs (4 to 12 atoms): 4 to 11 s each on 16 vCPUs (AMD EPYC, Intel Xeon).", "HSE06 band edges of a bulk crystal in our DFT code, 2 runs (4 to 12 atoms): 7 to 13 s each on 16 vCPUs (AMD EPYC).", "r²SCAN+rVV10 relaxation of a slab in our DFT code, 3 runs (104 to 248 atoms): 128 to 1,128 s each on 16 vCPUs (AMD EPYC, Intel Xeon).", "r²SCAN+rVV10 single point of a slab in our DFT code (248 atoms): 332 s on 60 vCPUs (AMD EPYC).", "r²SCAN+rVV10 single point of a slab in our DFT code, 2 runs (104 to 144 atoms): 45 to 153 s each on 16 vCPUs (AMD EPYC, Intel Xeon)."]}